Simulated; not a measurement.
{"formula": "RbV2PS10", "space_group": "Pc", "property": "magnetic ground state among collinear orders", "method": {"name": "r²SCAN+rVV10", "program": "dft", "known_error": "On insulators without a U in our tests, it told rightly whether a magnet has a net moment or is an antiferromagnet in 124 of 135, missed measured ordered moments by 0.4 μB on average, and gave an order to 9 of 22 that really have none. Its competing phases and elements may have used any of our builds. Put on one zero, their energies agreed within 0.13 meV per atom in nine of ten, but about one magnetic run in fifty ended in another state."}, "notes": ["The moments are spins alone, and a site's is that within a sphere whose radius is about 0.4 of its atom's shortest bond.", "A label such as V1 counts that element's sites, in the structure's order.", "Without a U, the gap in r²SCAN+rVV10 of a compound with moments on an open d shell can be several times too narrow."], "caution": "Some of these results are doubtful; see the notes after them.", "structure": {"cell": {"a": 6.915, "b": 7.45, "c": 12.808, "beta": 107.76}, "sites": [["Rb", "2a", 0, -0.0079, 0], ["V", "2a", 0.4571, 0.4312, 0.7744], ["V", "2a", 0.4671, 0.436, 0.4965], ["P", "2a", 0.6157, 0.0947, 0.6636], ["S", "2a", 0.2153, 0.3718, 0.3254], ["S", "2a", 0.2153, 0.3702, 0.8689], ["S", "2a", 0.2097, 0.4364, 0.5944], ["S", "2a", 0.3982, 0.3485, 0.1258], ["S", "2a", 0.4141, 0.0997, 0.7513], ["S", "2a", 0.4747, 0.094, 0.4979], ["S", "2a", 0.7194, 0.3595, 0.6802], ["S", "2a", 0.7146, 0.3894, 0.3959], ["S", "2a", 0.7039, 0.3626, 0.9572], ["S", "2a", 0.8255, 0.0933, 0.213]], "relaxed_in": "r²SCAN+rVV10", "starting_structure": "a guess, made by putting other elements into another crystal's structure, and relaxing or resizing it with learned potentials"}, "values": {"magnetic_order": "antiferromagnetic", "kind_of_order_is_decided_in_this_method": true, "net_moment_μB_per_formula_unit": 0.0, "site_moments_μB": {"V1": [1.0, -1.0], "V2": [1.02, -1.02], "S3": [0.04, -0.04], "S4": [0.06, -0.06]}, "list_of_orders": [{"order": "the ground state's order (spins opposed in all of the V1–V2 pairs at 3.19 Å, none at 3.51 Å, all at 6.62 Å and none at 7.03 Å)", "energy_meV_per_magnetic_atom": -57}, {"order": "spins opposed in all of the V1–V2 pairs at 3.19 Å, none at 3.51 Å, none at 6.62 Å and none at 7.03 Å", "energy_meV_per_magnetic_atom": -57}, {"order": "spins opposed in all of the V1–V2 pairs at 3.19 Å, none at 3.51 Å, all at 6.62 Å and all at 7.03 Å", "energy_meV_per_magnetic_atom": -56}, {"order": "spins opposed in all of the V1–V2 pairs at 3.19 Å, none at 3.51 Å, none at 6.62 Å and all at 7.03 Å", "energy_meV_per_magnetic_atom": -56}, {"order": "parallel spins", "energy_meV_per_magnetic_atom": 0}]}, "ground_state": {"method": "r²SCAN+rVV10", "program": "dft", "energy_above_hull_meV_per_atom": 0}, "notes_on_the_results": {"notes": ["By their coarse meshes of k-points, the list's energies can be several meV off.", "The crystal's relaxation moved far from the starting structure.", "Spins are opposed in all of the V1–V2 pairs at 2.99 Å and in none at 3.58 Å.", "This is the lowest state found from 24 collinear starts. The list's distances and energies, per V, are from rougher runs with fewer k-points, on the structure relaxed from parallel spins. With the two compared states relaxed and with the full k-points, this state lies 91 meV per V below parallel spins. The list leaves out further states, from −48 up."]}}